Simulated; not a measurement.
{"title": "Ordered monolayers of R–PO(OH)₂ (R = octadecyl) on bare Pd(111)", "method": "Plane-wave PAW DFT in VASP 6.6.1, at 0 K with no vibrations. rev-vdW-DF2 relaxed the structures, and r²SCAN+rVV10, optB88-vdW and BEEF-vdW are single points on those. The three vdW-DFs use VASP's recommended PAW datasets at 500 eV, and r²SCAN+rVV10 harder ones at 600 eV. The single points have real-space projectors, a dipole correction and on a metal a finer mesh of k-points than the relaxations. Smearing is Gaussian, of 0.15 eV on a metal and otherwise 0.03, and energies are extrapolated to none. At each density, rigid molecules with extended chains were packed from random starts, the learned potential PET-MAD-S with D3 relaxed and varied the best of those, and DFT relaxed the lowest few. The free molecule is the lowest of up to four conformers, with its chain extended. A second search on the potential began from the lowest arrangements of the heads and their protons that it had found with ethyl tails.", "known_errors": "This kind of calculation missed our marks against measured monolayers, each of which was compared at its measured density, or else at the one with the lowest energy per molecule. For 33 layers the change of work function was off by 0.5 to 0.6 eV (69 to 87%, by the functional), mostly too negative, which is about as poor as guessing one value. Only 8 of those were measured from a clean face, and there rev-vdW-DF2 was off by 0.4 eV (56%). The tilts of 22 were off by 23° (109%), mostly too large. The thicknesses of 13 were off by 18%, and the densities of 18 by 19%, both mostly too small. The energies are unchecked. A second, harder search of 55 random layers found a packing over 0.1 eV lower for 3 of them, by up to 0.3 eV (16%). It moved their changes of work function, which depend strongly on the packing, by about 0.14 eV (12%) on average, and by up to 1.6 eV. Finer k-points moved 16 layers' energies by at most 0.02 eV (0.3% on average). The layer is a perfect crystal with at most three molecules in its cell, on a flat face. So small a cell can space the heads unevenly, which overstates a layer's crowding. A real layer has disordered chains, domains and pinholes, and may rebuild the face, as thiolates do on Cu, Ag and Au by binding adatoms. The search started from the stated form of the head, with acidic protons free to move, so another form may be lower. No barrier to forming the layer, or to its falling apart, was calculated. The energies leave out the entropy that a gas loses on binding, and any solvent, so they don't by themselves say which density forms. ", "face": {"name": "bare Pd(111)", "made": "The slab was cut from the bulk crystal, with 4 atomic layers. The lowest 2 are held at the bulk's places. It keeps the lattice constants of r²SCAN+rVV10, and was relaxed again in each layer's own cell.", "caveat": "r²SCAN+rVV10 makes this slab magnetic, which is probably an artefact of the functional, and an adsorbate that quenches its moments pays for that. The values here are with no spin."}, "molecule": {"formula": "C₁₈H₃₉O₃P", "smiles": "OP(=O)(O)CCCCCCCCCCCCCCCCCC", "R": "octadecyl"}, "equation": "R–PO(OH)₂ → RPO₃H* + ½ H₂", "notation": "* marks what is on the face, and a negative energy is downhill from the clean face and the gas. A tilt is from the face's normal, and the thickness runs from the clean face's highest atom to each molecule's highest, both other than H, and is averaged over the cell's molecules. The change of work function is that of the vacuum level over the face, against that under the slab.", "layers": [{"molecules_per_nm²": 5.09, "area_per_molecule_Å²": 19.7, "molecules_in_the_cell": 1, "k_points": "10×10", "energy_of_the_equation_per_molecule_eV": {"rev-vdW-DF2": -2.2, "r²SCAN+rVV10": -2.49, "optB88-vdW": -2.96, "BEEF-vdW": -1.06}, "energy_per_area_in_rev-vdW-DF2_eV_per_nm²": -11.2, "change_of_work_function_eV": {"rev-vdW-DF2": -1.66, "r²SCAN+rVV10": -1.53, "optB88-vdW": -1.65, "BEEF-vdW": -1.42}, "work_function_of_the_clean_slab_eV": {"rev-vdW-DF2": 5.6, "r²SCAN+rVV10": 5.34, "optB88-vdW": 5.6, "BEEF-vdW": 5.48}, "tilt_of_each_tail_degrees": [32], "thickness_Å": 22.7, "gauche_bonds_within_the_cell's_tails": 0, "each_molecule's_bonds_to_the_face_Å": ["O–Pd 2.10, O–Pd 2.18"], "packings_relaxed_with_the_potential": 200, "DFT's_other_packings_above_it_eV_per_molecule": [0.03, 0.07]}, {"molecules_per_nm²": 4.36, "area_per_molecule_Å²": 22.9, "molecules_in_the_cell": 2, "k_points": "4×9", "energy_of_the_equation_per_molecule_eV": {"rev-vdW-DF2": -2.4, "r²SCAN+rVV10": -2.69, "optB88-vdW": -3.14, "BEEF-vdW": -1.45}, "energy_per_area_in_rev-vdW-DF2_eV_per_nm²": -10.4, "change_of_work_function_eV": {"rev-vdW-DF2": -1.56, "r²SCAN+rVV10": -1.44, "optB88-vdW": -1.51, "BEEF-vdW": -1.32}, "work_function_of_the_clean_slab_eV": {"rev-vdW-DF2": 5.57, "r²SCAN+rVV10": 5.34, "optB88-vdW": 5.58, "BEEF-vdW": 5.47}, "tilt_of_each_tail_degrees": [42, 42], "thickness_Å": 20.2, "gauche_bonds_within_the_cell's_tails": 0, "each_molecule's_bonds_to_the_face_Å": ["O–Pd 2.12, O–Pd 2.12", "O–Pd 2.17, O–Pd 2.23"], "packings_relaxed_with_the_potential": 240, "DFT's_other_packings_above_it_eV_per_molecule": [0.02, 0.07, 0.14], "doubts": ["Some of these results are doubtful; see the notes after them."], "notes_on_the_results": {"doubts": ["A run with spin in rev-vdW-DF2, on the relaxations' k-points, kept 0.4 μB a cell, which the values leave out."]}}, {"molecules_per_nm²": 3.81, "area_per_molecule_Å²": 26.2, "molecules_in_the_cell": 1, "k_points": "8×9", "energy_of_the_equation_per_molecule_eV": {"rev-vdW-DF2": -2.49, "r²SCAN+rVV10": -2.74, "optB88-vdW": -3.23, "BEEF-vdW": -1.58}, "energy_per_area_in_rev-vdW-DF2_eV_per_nm²": -9.5, "change_of_work_function_eV": {"rev-vdW-DF2": -1.21, "r²SCAN+rVV10": -1.1, "optB88-vdW": -1.17, "BEEF-vdW": -0.98}, "work_function_of_the_clean_slab_eV": {"rev-vdW-DF2": 5.59, "r²SCAN+rVV10": 5.33, "optB88-vdW": 5.58, "BEEF-vdW": 5.46}, "tilt_of_each_tail_degrees": [49], "thickness_Å": 18.1, "gauche_bonds_within_the_cell's_tails": 0, "each_molecule's_bonds_to_the_face_Å": ["O–Pd 2.11, O–Pd 2.16"], "packings_relaxed_with_the_potential": 240, "DFT's_other_packings_above_it_eV_per_molecule": [0.05, 0.12]}], "between_the_densities": {"molecules_per_nm²_with_the_lowest_energy_per_molecule": {"rev-vdW-DF2": 3.81, "r²SCAN+rVV10": 3.81, "optB88-vdW": 3.81, "BEEF-vdW": 3.81}, "one_density_is_within_0.05_eV_of_the_lowest_in_every_method": true, "energy_of_each_added_molecule_eV": {"from 3.81 to 4.36 per nm²": {"rev-vdW-DF2": -1.8, "r²SCAN+rVV10": -2.3, "optB88-vdW": -2.6, "BEEF-vdW": -0.5}, "from 4.36 to 5.09 per nm²": {"rev-vdW-DF2": -1.0, "r²SCAN+rVV10": -1.3, "optB88-vdW": -1.8, "BEEF-vdW": 1.3}}, "note": "An added molecule's energy is a small difference between two layers, which magnifies their errors several times."}, "structure_of_one_layer": {"molecules_per_nm²": 5.09, "cell_Å": [[-4.126, 2.382, 0.0], [-0.0, -4.765, 0.0], [0.0, 0.0, 54.0]], "atoms_Å": ["Pd -1.38 -0.79 1.00 held", "Pd 0.00 -1.59 3.25 held", "Pd -2.76 -0.00 5.49", "Pd -1.37 -0.81 7.76", "Pd -2.75 -3.18 1.00 held", "Pd -1.38 -3.97 3.25 held", "Pd -4.13 -2.40 5.51", "Pd -2.75 1.58 7.79", "Pd 0.00 -3.18 1.00 held", "Pd -2.75 -1.59 3.25 held", "Pd -1.38 -2.38 5.50", "Pd -4.12 -0.79 7.75", "O -1.54 -0.81 9.85", "P -1.61 0.56 10.53", "O -2.65 1.53 9.96", "O -0.15 1.22 10.46", "C -1.98 0.30 12.27", "C -0.98 -0.62 12.98", "C -1.45 -0.99 14.39", "C -0.49 -1.90 15.14", "C -0.99 -2.28 16.53", "C -0.05 -3.20 17.30", "C -0.57 -3.59 18.68", "C 0.36 -4.51 19.46", "C -0.18 -4.89 20.84", "C 0.74 -5.81 21.63", "C 0.19 -6.18 23.00", "C 1.11 -7.10 23.81", "C 0.54 -7.46 25.18", "C 1.44 -8.37 26.01", "C 0.86 -8.71 27.38", "C 1.76 -9.59 28.24", "C 1.18 -9.90 29.61", "C 2.09 -10.74 30.50", "H 0.57 0.52 10.34", "H -2.04 1.29 12.77", "H -2.99 -0.14 12.29", "H -0.84 -1.53 12.38", "H 0.00 -0.12 13.03", "H -1.62 -0.07 14.98", "H -2.44 -1.49 14.33", "H -0.31 -2.82 14.55", "H 0.50 -1.40 15.23", "H -1.17 -1.36 17.13", "H -1.98 -2.78 16.44", "H 0.13 -4.12 16.71", "H 0.94 -2.71 17.41", "H -1.56 -4.08 18.58", "H -0.76 -2.67 19.28", "H 1.34 -4.02 19.58", "H 0.54 -5.43 18.87", "H -1.17 -5.37 20.73", "H -0.37 -3.97 21.43", "H 0.93 -6.73 21.04", "H 1.73 -5.32 21.75", "H 0.00 -5.26 23.58", "H -0.80 -6.67 22.89", "H 2.09 -6.62 23.93", "H 1.30 -8.03 23.23", "H -0.45 -7.95 25.05", "H 0.34 -6.53 25.75", "H 1.64 -9.31 25.45", "H 2.43 -7.88 26.14", "H 0.65 -7.77 27.93", "H -0.12 -9.20 27.25", "H 2.75 -9.10 28.36", "H 1.97 -10.54 27.70", "H 0.94 -8.95 30.12", "H 0.21 -10.42 29.48", "H 2.34 -11.70 30.01", "H 3.04 -10.21 30.69", "H 1.63 -10.96 31.47"]}, "run_times": ["rev-vdW-DF2 relaxation of a molecule in VASP, with the learned potential PET-MAD-S choosing the steps, 3 runs (61 atoms): 573 to 789 s each on 32 vCPUs (AMD EPYC).", "single points of a molecule in VASP, in rev-vdW-DF2, optB88-vdW, BEEF-vdW (61 atoms): 480 s on 32 vCPUs (AMD EPYC).", "single points of a molecule in VASP, in r²SCAN+rVV10 (61 atoms): 666 s on 32 vCPUs (Intel Xeon).", "rev-vdW-DF2 relaxation of a molecule in VASP, with the learned potential PET-MAD-S choosing the steps (2 atoms): 160 s on 8 vCPUs (AMD EPYC).", "single points of a molecule in VASP, in rev-vdW-DF2, optB88-vdW, BEEF-vdW (2 atoms): 206 s on 8 vCPUs (AMD EPYC).", "single points of a molecule in VASP, in r²SCAN+rVV10 (2 atoms): 183 s on 8 vCPUs (AMD EPYC).", "search over packings with the learned potential PET-MAD-S and D3, 12 runs (24 to 76 atoms): 130 to 567 s each on 16 vCPUs (AMD EPYC, Intel Xeon).", "rev-vdW-DF2 relaxation in VASP, with the learned potential PET-MAD-S choosing the steps, 11 runs (72 to 148 atoms): 2,125 to 12,507 s each on 32 vCPUs (AMD EPYC, Intel Xeon).", "rev-vdW-DF2 relaxation in VASP, with the learned potential PET-MAD-S choosing the steps, 7 runs (12 to 28 atoms): 573 to 2,336 s each on 16 vCPUs (AMD EPYC, Intel Xeon).", "single points in VASP, in rev-vdW-DF2, optB88-vdW, BEEF-vdW, 3 runs (72 to 148 atoms): 1,907 to 7,252 s each on 32 vCPUs (AMD EPYC, Intel Xeon).", "single points in VASP, in r²SCAN+rVV10, 6 runs (12 to 148 atoms): 3,921 to 15,884 s each on 32 vCPUs (AMD EPYC, Intel Xeon).", "single points in VASP, in rev-vdW-DF2, with spin, 3 runs (72 to 148 atoms): 1,170 to 5,229 s each on 32 vCPUs (AMD EPYC, Intel Xeon).", "single points in VASP, in rev-vdW-DF2, optB88-vdW, BEEF-vdW, 3 runs (12 to 28 atoms): 1,769 to 3,234 s each on 16 vCPUs (AMD EPYC, Intel Xeon).", "search over packings with the learned potential PET-MAD-S and D3, 6 runs (52 to 148 atoms): 272 to 1,121 s each on 32 vCPUs (AMD EPYC, Intel Xeon)."]}